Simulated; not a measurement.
{"series": "Adsorption of ZnMe2 on Si(100)", "what_changes": "how the surface is ended", "about": "These values are gathered from the members' own records, and the series may have further members that aren't given here. A pair of members is compared in the methods that have both. The methods disagree on it if two put it in opposite orders, each by more than any stated margin, and it's otherwise too close to tell if one is within that margin. Signs are counted likewise. A percentage is null where the mean size is within the margin. Agreement between methods doesn't show that they're right.", "quantities": [{"quantity": "adsorption energy, in eV", "methods_and_checks": ["Plane-wave PAW DFT, with one adsorbate in a periodic slab's cell. A learned potential proposed the poses, r²SCAN+rVV10 relaxed the best, and the other functionals took its lowest structure, which they relaxed again on metals and left as it was elsewhere, so another form may be lower in them. Each value is for the lowest structure found in which the adsorbate stays whole, counted from the clean slab and the free adsorbate, and is negative for binding. A member that reacted in every start, or in effect in its lowest structure, is missing. Reactions weren't searched for and no barrier was calculated, so a member with no remark on a lower product may be only metastable too. Members can also differ in their cell, as each one's coverage shows, and unlike surfaces in their slab's thickness and in how fully they're ended."], "members": [{"member": "Si(100)-(2×1), with one Cl on each dimer atom", "note": "0.8 per nm²; no bond to the surface; the search also met a lower product of a reaction, at -1.16 eV in r²SCAN+rVV10; its class is unchecked against measurements", "r²SCAN+rVV10": -0.3, "rev-vdW-DF2": -0.23, "RPBE-D3": -0.24, "HSE06-D3": -0.32, "ωB97M-V": -0.3}, {"member": "Si(100)-(2×1), with one H on each dimer atom", "note": "0.8 per nm²; no bond to the surface; the search also met a lower product of a reaction, at -0.60 eV in r²SCAN+rVV10; its class is unchecked against measurements", "r²SCAN+rVV10": -0.39, "rev-vdW-DF2": -0.33, "RPBE-D3": -0.39, "HSE06-D3": -0.48, "ωB97M-V": -0.42}, {"member": "Si(100)-(2×1), with one OH and one H on each dimer, and every OH on the same side of the row", "note": "0.8 per nm²; Zn partly bonded to the surface's O at 2.45 Å; counted from a metastable form of the clean slab; its class is unchecked against measurements", "r²SCAN+rVV10": -0.56, "rev-vdW-DF2": -0.43, "RPBE-D3": -0.44, "HSE06-D3": -0.57, "ωB97M-V": -0.53}], "agreement": {"margin": 0.05, "all methods": {"on_each_member's_sign": {"agree": 3, "disagree": 0}, "on_each_pair's_order": {"agree": 2, "disagree": 0, "too_close_to_tell": 1}}, "rev-vdW-DF2 against r²SCAN+rVV10": {"on_each_member's_sign": {"agree": 3, "disagree": 0}, "on_each_pair's_order": {"agree": 3, "disagree": 0}, "mean_difference": 0.0867, "mean_absolute_difference_as_percent_of_the_mean_size": 20.8, "mean_absolute_difference_in_changes_between_members_as_percent_of_their_mean_size": 26.9}, "RPBE-D3 against r²SCAN+rVV10": {"on_each_member's_sign": {"agree": 3, "disagree": 0}, "on_each_pair's_order": {"agree": 2, "disagree": 0, "too_close_to_tell": 1}, "mean_difference": 0.06, "mean_absolute_difference_as_percent_of_the_mean_size": 14.4, "mean_absolute_difference_in_changes_between_members_as_percent_of_their_mean_size": 46.2}, "HSE06-D3 against r²SCAN+rVV10": {"on_each_member's_sign": {"agree": 3, "disagree": 0}, "on_each_pair's_order": {"agree": 3, "disagree": 0}, "mean_difference": -0.04, "mean_absolute_difference_as_percent_of_the_mean_size": 9.6, "mean_absolute_difference_in_changes_between_members_as_percent_of_their_mean_size": 30.8}, "ωB97M-V against r²SCAN+rVV10": {"on_each_member's_sign": {"agree": 3, "disagree": 0}, "on_each_pair's_order": {"agree": 3, "disagree": 0}, "mean_difference": 0.0, "mean_absolute_difference_as_percent_of_the_mean_size": 4.8, "mean_absolute_difference_in_changes_between_members_as_percent_of_their_mean_size": 23.1}}}]}